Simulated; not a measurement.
{"reaction": "BF3 + BCl3 → BClF2 + BCl2F", "what": "Exchange of ligands in the gas: F on B changes places with Cl on the B of BCl3.", "about": "One reaction of two uncharged molecules in the gas. The first is a precursor for atomic layer or chemical vapour deposition, a fragment of one or the product of its earlier exchanges, and the other a co-reactant, etchant, by-product or radical that it may meet. Such reactions run where doses overlap, and are only analogues of those on a surface. The reaction was listed by rule, so the same pair may react faster in another way, and its molecules may never have been made. Each is taken as a monomer, though some, such as BH3 and many of Al's, dimerise. Formulas show which atoms are joined, and no multiple bonds.", "method": {"program": "PySCF 2.15.1, in Gaussian basis sets with density fitting. Elements beyond Kr have scalar-relativistic core potentials, and lighter ones no relativity.", "search": "The learned potential OrbMol-v2 searched each molecule's shapes, conformers and spins. It sought the path from random guesses with the bonds half made, and by drawing the free molecules together, and followed each saddle down on both sides. Isomers of one complex are taken to interconvert freely.", "structures": "The lowest few forms of each molecule and the lowest path's saddles were relaxed in ωB97X-D3(BJ), in def2-TZVP with def2-SVP on C and H. So were that path's intermediates, and the reactants' complex and the deepest one where the potential binds them by over 34 kJ/mol, in one whole spin. That functional also gave the harmonic vibrations (by finite differences), the dipoles, the Mayer bond orders and the Hirshfeld charges, whose free atoms are spherical, spin-restricted Hartree–Fock ones.", "energies": "Single points on those structures in def2-TZVPD, with no counterpoise correction. ωB97M-V is the main method, and each molecule has the spin that is lowest in it. Open shells are unrestricted, and so is a singlet saddle, pair's complex or molecule with a partly filled d shell, where ωB97X-D3(BJ) finds that lower. Those states were tested for stability only in that functional, from which the others start. The d⁰ molecules of Cr, Ru and Os were tested too, unless a doubt says otherwise, but are taken as open shells only where all four functionals prefer that by 8 kJ/mol or more, since exact exchange favours it. Other singlet molecules are restricted and untested. r²SCAN has no exact exchange, and usually puts barriers too low. Spin–orbit coupling is left out, but for the levels of free O, OH and halogen atoms, which are from separate first-order PBE0 runs in our DFT code.", "CCSD(T)": "On restricted Hartree–Fock orbitals with a frozen core, in def2-TZVPP, plus MP2's change on going to def2-QZVPP. It isn't extrapolated to a complete basis. Transition metals' outer s and p shells, and the d shells of Ga to Br and In to I, are correlated in these valence bases with no counterpoise correction, which overbinds their saddles and complexes (by up to 26 kJ/mol, or 39%, in a few tests in MP2).", "thermal_terms": "Ideal gases at 1 bar, of rigid rotors with unscaled harmonic vibrations, each in one conformer. The entropy of modes under about 100 cm⁻¹ is damped by Grimme's formula. All the methods share these terms.", "rates": "Transition-state theory from the free reactants over each saddle, with Eckart's tunnelling. That is in series with their meeting, as hard spheres 5 Å across, and with the products' parting, by detailed balance with such a meeting (or for a single product, with its falling apart at kT/h). They're forward rates, in the limit of high pressure, with any complex in a steady state. An error of 10 kJ/mol changes one eightfold at 300 °C. The shared entropies' error can be tenfold too, and isn't in the spread."}, "known_errors": ["Against measurements on small molecules, ωB97M-V missed three of our five marks. Its reaction enthalpies are off by 7 kJ/mol on average (8%) in 27 cases with no transition metal, which passed, and by 20 (24%) in 14 with one, which missed. Its 16 rates of abstraction are off threefold on average, which passed. Its 12 other rates are off twentyfold, and their changes between like cases by 106%, which missed. The worst are its only two of transition metals: Ti(NMe2)4 with NH3 is ten million times too slow, for no known reason, and Fe(CO)4 with H2, which changes spin, 20,000 times too fast. Its 20 activation energies are off by 7 kJ/mol (42%), which missed. In that order CCSD(T), which lacks that Ti case, is off by 6%, 16%, elevenfold, eightfold and 21%. Four more cases have no calculated rate. Nearly all the rates are of silanes and germanes, and none is of Mo, W, Ru, Rh or Ir, nor of an exchange between centres, a silylation, an addition to an oxo or a transfer of O.", "In 47 random cases with a rate, most of them small, a separate search from other random starts gave one over ten times higher in 1 (2%), by 300,000 times, and over ten times lower in 2.", "DFT refines only the potential's lowest saddle for a stage, unless that fails. "], "molecules": {"BF3": {"spin": "singlet", "reacting_bonds": ["B–F 1.32 Å, order 1.25"], "charges_e": ["B +0.43"], "dipole_D": 0.0, "symmetry_number": 6}, "BCl3": {"spin": "singlet", "reacting_bonds": ["B–Cl 1.74 Å, order 1.33"], "charges_e": ["B +0.16"], "dipole_D": 0.0, "symmetry_number": 6}, "BClF2": {"spin": "singlet", "reacting_bonds": ["B–Cl 1.74 Å, order 1.30"], "charges_e": ["B +0.34"], "dipole_D": 0.26, "symmetry_number": 2}, "BCl2F": {"spin": "singlet", "reacting_bonds": ["B–F 1.32 Å, order 1.27"], "charges_e": ["B +0.25"], "dipole_D": 0.28, "symmetry_number": 2}}, "reaction_enthalpy_at_298_K_kJ_mol": {"ωB97M-V": 2.5, "PW6B95-D3(BJ)": 5.2, "PBE0-D3(BJ)": 5.7, "r²SCAN-D4": 2.9, "CCSD(T)": 7.1, "range": "4.6 kJ/mol, of values near zero", "signs": "agree"}, "of_which_zero_point_kJ_mol": -0.2, "reaction_entropy_at_298_K_J_mol_K": 18.9, "ωB97M-V_reaction_free_energy_at_1_bar_kJ_mol": {"100 °C": -4.5, "200 °C": -6.4, "300 °C": -8.3, "400 °C": -10.2}, "paths": [{"whole_spin": "singlet", "tries": 192, "path": "The lowest found. A lower one may exist.", "stages": [{"saddle_between": "the reactants' complex and an intermediate with both the old and the new bonds, by descents in DFT", "imaginary_mode_cm-1": "167i", "enthalpy_over_the_free_reactants_at_298_K_kJ_mol": {"ωB97M-V": 53.6, "PW6B95-D3(BJ)": 59.9, "PBE0-D3(BJ)": 56.8, "r²SCAN-D4": 52.6, "CCSD(T)": 65.3, "range": "12.7 kJ/mol, 22% of their mean size", "signs": "agree"}, "of_which_zero_point_kJ_mol": 0.1, "entropy_at_298_K_J_mol_K": -160.9, "parting": ["B–F 1.48 Å, order 0.74", "B–Cl 1.91 Å, order 0.86"], "forming": ["B–Cl 2.09 Å, order 0.62", "B–F 1.65 Å, order 0.56"], "charge_on_the_first_reactants_atoms_e": -0.03, "structure_Å": "F 0.00 0.00 0.00; B 0.60 -1.17 -0.68; F -0.31 -1.92 -1.28; F 1.75 -0.88 -1.26; Cl -1.48 -0.53 2.24; B 0.15 -0.34 1.61; Cl 1.00 -2.00 1.20; Cl 1.23 0.86 2.29"}, {"saddle_between": "an intermediate with both the old and the new bonds and the products' complex, by descents in DFT", "imaginary_mode_cm-1": "231i", "enthalpy_over_the_free_reactants_at_298_K_kJ_mol": {"ωB97M-V": 54.5, "PW6B95-D3(BJ)": 60.6, "PBE0-D3(BJ)": 57.7, "r²SCAN-D4": 52.7, "CCSD(T)": 66.8, "range": "14.1 kJ/mol, 24% of their mean size", "signs": "agree"}, "of_which_zero_point_kJ_mol": 0.0, "entropy_at_298_K_J_mol_K": -160.1, "parting": ["B–F 1.67 Å, order 0.51", "B–Cl 2.13 Å, order 0.60"], "forming": ["B–Cl 1.90 Å, order 0.87", "B–F 1.47 Å, order 0.78"], "charge_on_the_first_reactants_atoms_e": -0.06, "structure_Å": "F 0.00 0.00 0.00; B 1.12 -0.70 -0.09; F 1.12 -1.93 -0.57; F 2.12 0.18 -1.10; Cl 3.26 2.29 0.11; B 3.25 0.58 -0.25; Cl 4.73 -0.27 -0.64; Cl 2.31 -0.44 1.37"}], "lowest_complexes_found": [{"what": "an intermediate with both the old and the new bonds", "enthalpy_over_the_free_reactants_at_298_K_kJ_mol": {"ωB97M-V": 56.0, "PW6B95-D3(BJ)": 62.0, "PBE0-D3(BJ)": 58.7, "r²SCAN-D4": 55.0, "range": "7.0 kJ/mol, 12% of their mean size", "signs": "agree"}, "entropy_at_298_K_J_mol_K": -151.6, "parting": ["B–F 1.52 Å, order 0.68", "B–Cl 1.95 Å, order 0.80"], "forming": ["B–Cl 2.02 Å, order 0.70", "B–F 1.58 Å, order 0.63"], "charge_on_the_first_reactants_atoms_e": -0.04}]}], "rates": {"°C": [100, 200, 300, 400], "log10_rate_constant_cm3_per_molecule_and_s": {"ωB97M-V": [-22.7, -20.9, -19.7, -18.8], "PW6B95-D3(BJ)": [-23.6, -21.6, -20.3, -19.3], "PBE0-D3(BJ)": [-23.1, -21.3, -20.0, -19.1], "r²SCAN-D4": [-22.5, -20.8, -19.6, -18.7], "CCSD(T)": [-24.4, -22.2, -20.8, -19.8], "range": [1.9, 1.4, 1.2, 1.1]}, "ωB97M-V_log10_chance_per_collision": [-13.2, -11.5, -10.3, -9.5], "ωB97M-V_limited_at_300_°C_by": "a saddle", "ωB97M-V_tunnelling_factor_at_the_highest_saddle": [1.0, 1.0, 1.0, 1.0]}, "run_times": ["search over shapes, conformers and spins, with the learned potential OrbMol-v2, 4 runs (4 atoms): 11 to 13 s each on 4 vCPUs (AMD EPYC).", "ωB97X-D3(BJ) relaxations and vibrations, and single points in four functionals, in PySCF, 4 runs (4 atoms): 38 to 66 s each on 4 vCPUs (AMD EPYC).", "search for a reaction's path, with the learned potential OrbMol-v2, 2 runs (8 atoms): 153 to 205 s each on 16 vCPUs (AMD EPYC).", "ωB97X-D3(BJ) saddle search and vibrations, and single points in four functionals, in PySCF, 2 runs (8 atoms): 690 to 863 s each on 8 vCPUs (AMD EPYC).", "ωB97X-D3(BJ) relaxation of a complex, its vibrations, and single points in four functionals, in PySCF (8 atoms): 313 s on 8 vCPUs (AMD EPYC).", "CCSD(T) in a triple-zeta basis, and MP2 in that and a quadruple-zeta one, in PySCF, 2 runs (8 atoms): 994 to 995 s each on 16 vCPUs (AMD EPYC).", "CCSD(T) in a triple-zeta basis, and MP2 in that and a quadruple-zeta one, in PySCF, 4 runs (4 atoms): 47 to 63 s each on 4 vCPUs (AMD EPYC)."]}